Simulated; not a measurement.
{"formula": "Fr3Al2As3", "space_group": "P2_1/m", "property": "orbital make-up of the electronic states", "method": {"name": "r²SCAN+rVV10, with Löwdin's projections of the states", "program": "our DFT code", "known_error": "In our tests on 61 crystals, our DFT code and VASP agreed within 0.05 eV on a centre and 1 point on a share nine times in ten, but another choice of orbitals often changes a share by 10 to 60% of itself, and typically moves a centre by 0.1 eV, or by 0.3 for an early metal's d and 0.7 for a metal's p."}, "notes": ["Our DFT code projects the states on free atoms' orbitals, made orthogonal by Löwdin's method, and our own script averages over energy, so counts and shares are approximate.", "A shell's centre is the mean energy of the middle 80% of its filled states, over all its element's atoms, and its marks are the means around their 10% and 90% points. Its count includes its share of the bonds, so a formally empty shell has one too.", "Energies are from the valence-band top, and states are counted down to −17 eV. A shell may have gaps between its marks, so its centre is a mean and needn't be a level. Weight in a distant band can pull a mark far out, and the centre too.", "The shares of the highest filled and the lowest empty state are means over any states that are degenerate with them. Those within 0.3 eV can differ, since a flatter band nearby can outweigh that state.", "The values leave out spin–orbit coupling.", "The remaining notes are on the crystal's structure and ground state.", "Nearly all the compounds of Fr from which the hull is built are copies of like elements' compounds, so a missing competing phase is likelier than usual.", "The gap in r²SCAN+rVV10 is typically 20 to 30% too narrow, by our tests."], "caution": "Some of these results are doubtful; see the notes after them.", "values": {"filled_shells": {"Al 3p": {"electrons_per_atom": 1.8, "centre_eV": null, "lower_mark_eV": null, "upper_mark_eV": -1.3}, "As 4s": {"electrons_per_atom": 1.6, "centre_eV": -9.72, "lower_mark_eV": -11.3, "upper_mark_eV": -4.7}, "As 4p": {"electrons_per_atom": 4.3, "centre_eV": -1.69, "lower_mark_eV": -4.8, "upper_mark_eV": -0.3}}, "shares_within_0.3_eV_of_the_valence_band_top_percent": {"As 4p": 89, "Al 3p": 2, "the rest": 9}, "shares_within_0.3_eV_of_the_conduction_band_bottom_percent": {"Al 3p": 32, "As 4p": 7, "As 4s": 7, "the rest": 53}, "shares_of_the_highest_filled_state_percent": {"As 4p": 89, "Al 3p": 1, "the rest": 9}, "shares_of_the_lowest_empty_state_percent": {"Al 3p": 43, "As 4s": 6, "As 4p": 5, "the rest": 46}}, "structure": {"cell": {"a": 8.267, "b": 6.088, "c": 11.041, "beta": 109.33}, "sites": [["Fr", "2e", 0.0282, 0.25, 0.1456], ["Fr", "2e", 0.3473, 0.25, 0.9354], ["Fr", "2e", 0.9574, 0.25, 0.5945], ["Al", "4f", 0.49, 0.0003, 0.3516], ["As", "2e", 0.3308, 0.25, 0.4651], ["As", "2e", 0.6641, 0.25, 0.2713], ["As", "2e", 0.7023, 0.25, 0.8082]], "relaxed_in": "r²SCAN+rVV10", "starting_structure": "a guess, made by putting other elements into another crystal's structure, with its cell estimated from like compounds, by learned potentials and a fit to DFT's volumes"}, "ground_state": {"method": "r²SCAN+rVV10", "program": "our DFT code", "energy_above_hull_meV_per_atom": 0, "magnetic_order": "none"}, "notes_on_the_results": {"notes": ["Part of Al 3p lies far down, among the s bands, which pull its lower mark down to −10.7 eV, and can pull its centre too, which comes out at −4.86 eV, so neither is given as a value.", "The rest of the states lies in shells that aren't named, such as most elements' outer s, or in no orbital, as between the atoms. At the conduction-band bottom it is so large that the named shells are a poor description. Most metals' empty p shells aren't projected on, so their neighbours' counts and shares take in part of that weight."]}, "run_times": {"this_property": ["Our DFT code, r²SCAN+rVV10 single point with density of states (16 atoms, 48 k-points, 378-point k-mesh for the density of states): 81 s on 16 vCPUs (Intel Xeon)."]}}